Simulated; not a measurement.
{"material": "Cmcm Sr₃Sn₂O₇(100) on Fm-3m MgS(100)", "family": "junctions of semiconductors and insulators", "design": {"substrate": "MgS", "film": "Sr3Sn2O7", "fit": 1}, "method": "One abrupt interface between two stoichiometric slabs in vacuum, at 0 K, with the film strained to the substrate. Indices are on the axes of each space group's standard setting. Each crystal was relaxed beforehand in r²SCAN+rVV10 in VASP. The learned potential PET-MAD ranked its faces and endings, and with D3 chose the arrangement, and but for magnetic metals and some other magnets set the film's thinning and inner displacements and each slab's far face, which DFT holds as they are. r²SCAN+rVV10 in our DFT code (PAW, 480 eV, dipole correction) relaxed up to 6 Å on each side of the interface, and the same atoms of each slab alone, for up to three pairs of endings. The values are those of the pair with the highest work of separation less the cost of its two cuts, which is the potential's less what the bare slabs gain in DFT. Band edges are those of the unstrained bulk crystals in HSE06, plus any spin–orbit shift from r²SCAN in VASP, lined up by the atoms' potentials in each slab's middle, and followed to the interface along any field there.", "check_against_measurements": {"summary": "The valence offsets were compared with published measurements on 103 pairs, whatever face was measured, and the conduction offsets on 40, many of them derived from measured gaps. They were 0.91 and 0.93 eV off (root mean square). Half of the valence offsets were within 0.38 eV, but 19 missed by over 1 eV, and the worst by 3.9 eV. Sorted afterwards, those with a face that is said to be made neutral by a partly filled plane, or with a warning of a field, did no better than predicting no change, and those with a gap of over 6 eV were about 1.2 eV off. The work and the dipole are unchecked. About a fifth of the library was added after this comparison: most of its magnets, ordered alloys and semimetals, every crystal of over 24 atoms, and those with Pr, Nd or a noble gas.", "properties": {"valence offset": {"bar": "missed, with a mean error in a change of 0.92 eV, against a bar of 0.35 and 1.76 for predicting no change", "least_change_taken_as_resolved": "0.95 eV"}, "conduction offset": {"bar": "missed, with a mean error in a change of 0.70 eV, against a bar of 0.35 and 1.42 for predicting no change", "least_change_taken_as_resolved": "0.95 eV"}}}, "known_limit": "Our DFT code often warns that a k-mesh, which is shifted off Γ, lacks the crystal's symmetry. For 107 bulk crystals with that warning, the HSE06 gaps were within 0.1 eV of VASP's. Its effect on the slabs is untested.", "warnings": ["Nothing tests how far the two crystals would react in time, or whether this interface could be grown. Other faces, endings or oxygen contents can give very different values."], "substrate": {"formula": "MgS", "space_group": "Fm-3m", "lattice_lengths_A": [5.18, 5.18, 5.18], "face": "(100)", "cells_in_the_ending": 1, "outer_planes_before_relaxing": "MgS, MgS at 2.6 Å", "on_the_relaxed_bare_face": "each element's outermost atom lies at a depth of 0.0 Å for S and 0.2 Å for Mg", "hse06_gap_eV": 3.83, "r2scan_rvv10_gap_without_spin_orbit_coupling_eV": 3.46, "spin_orbit_coupling_included": false, "bare_ionisation_energy_eV": 5.99, "bare_electron_affinity_eV": 2.16}, "film": {"formula": "Sr3Sn2O7", "space_group": "Cmcm", "lattice_lengths_A": [20.533, 5.791, 5.709], "face": "(100)", "cells_in_the_ending": 1, "outer_planes_before_relaxing": "Sr₂O₂, Sn₂O₂ at 1.9 Å, O₂ at 2.3 Å", "on_the_relaxed_bare_face": "each element's outermost atom lies at a depth of 0.0 Å for O, 0.2 Å for Sr and 2.0 Å for Sn", "note": "The lattice lengths are the unstrained crystal's, and the bare levels the strained film's.", "hse06_gap_eV": 4.13, "r2scan_rvv10_gap_without_spin_orbit_coupling_eV": 3.16, "spin_orbit_coupling_included": true, "bare_ionisation_energy_eV": 5.39, "bare_electron_affinity_eV": 1.26}, "fit": "2 cells of Sr₃Sn₂O₇(100) on 5 of MgS(100), with [011] along [01-3], in 67.1 Å² and 166 atoms; the film is strained by +1.5% and +0.0% in the plane and −0.3% along its normal", "values": {"valence_offset_eV": -1.95, "conduction_offset_eV": -1.65, "work_of_separation_J_per_m2": 0.68, "shortest_distance_across_A": 1.98, "interface_dipole_eV": -2.55, "alignment": "staggered (type II), with the lower conduction edge in Sr₃Sn₂O₇ and the higher valence edge in MgS"}, "standard_errors": {}, "definitions": {"valence_offset_eV": "The film's valence edge less the substrate's.", "conduction_offset_eV": "The film's conduction edge less the substrate's.", "work_of_separation_J_per_m2": "The energy to part the interface into two relaxed slabs, with the film still strained.", "shortest_distance_across_A": "The shortest distance between an atom of the substrate and one of the film.", "interface_dipole_eV": "How far joining raises the film's levels against the substrate's, from where a common vacuum level puts them."}, "search": ["the learned potential PET-MAD, with D3's dispersion, relaxed 32 placings, and has a work of separation of 0.80 J/m² for this one", "MgS ends, before relaxing and in one cell of its face, in MgS, MgS at 2.6 Å", "Sr₃Sn₂O₇ ends, before relaxing and in one cell of its face, in Sr₂O₂, Sn₂O₂ at 1.9 Å, O₂ at 2.3 Å"], "other_endings": [], "bonding": "shortest distance across 1.98 Å (O–Mg, the film's atom first); contacts within 1.17 times their covalent radii and 0.7 Å of both atoms' shortest: O–Mg 4.5 per nm² at 1.98–2.04 Å, Sr–S 10.4 per nm² at 2.88–3.37 Å, Sr–Mg 3.0 per nm² at 3.10–3.52 Å", "structure": {"cell_A": [[3.663, 7.326, 0.0], [-7.326, 3.663, 0.0], [0.0, 0.0, 50.4]], "symbols": "Mg S Mg S Mg S Mg S Mg S Mg S Mg S Mg S Mg S Mg S Mg S Mg S Mg S Mg S Mg S Mg S Mg S Mg S Mg S Mg S Mg S Mg S Mg S Mg S Mg S Mg S Mg S Mg S Mg S Mg S Mg S Mg S Mg S Mg S Mg S O O Sr Sr O O Sn Sn O O Sr Sr O O O O Sn Sn O O Sr Sr O O O O Sr Sr O O Sn Sn O O Sr Sr O O O O Sn Sn O O Sr Sr O O O O Sr Sr O O Sn Sn O O Sr Sr O O O O Sn Sn O O Sr Sr O O O O Sr Sr O O Sn Sn O O Sr Sr O O O O Sn Sn O O Sr Sr O O", "substrate_atoms": 70, "positions_from_the_learned_potential_A": [[-0.0, 7.32, 7.17], [-1.83, 5.49, 6.99], [-1.83, 5.49, 9.6], [-3.66, 7.32, 9.68], [-3.66, 3.66, 12.24], [-1.83, 5.49, 12.24], [-1.83, 5.49, 14.83], [-0.0, 3.66, 14.83], [-3.66, 3.66, 17.42], [-1.83, 5.49, 17.42], [-1.79, 5.57, 20.06], [-3.63, 3.67, 19.86], [-3.65, 3.63, 22.17], [-2.21, 5.66, 22.78], [-3.67, 3.66, 7.17], [-1.83, 9.15, 6.99], [-1.83, 9.16, 9.6], [-3.66, 10.99, 9.68], [-3.66, 7.33, 12.24], [-1.83, 9.16, 12.24], [-1.83, 9.16, 14.83], [-0.0, 7.33, 14.83], [-3.66, 7.33, 17.42], [-1.83, 9.16, 17.42], [-1.82, 9.1, 20.01], [-3.73, 7.3, 20.05], [-4.15, 7.09, 22.54], [-1.53, 8.96, 22.56], [-3.67, 7.32, 7.17], [-5.5, 5.49, 6.99], [-5.49, 5.49, 9.6], [-0.0, 3.66, 9.68], [0.0, 0.0, 12.24], [-5.49, 5.49, 12.24], [-5.49, 5.49, 14.83], [-3.66, 3.66, 14.83], [0.0, 0.0, 17.42], [-5.49, 5.49, 17.42], [-5.62, 5.46, 20.03], [-3.65, 10.93, 20.01], [-3.23, 10.49, 23.16], [-5.61, 5.17, 22.65], [3.66, 7.32, 7.17], [1.83, 5.49, 6.99], [1.83, 5.49, 9.6], [-0.0, 7.32, 9.68], [-0.0, 3.66, 12.24], [1.83, 5.49, 12.24], [1.83, 5.49, 14.83], [-3.66, 7.33, 14.83], [-0.0, 3.66, 17.42], [1.83, 5.49, 17.42], [1.8, 5.54, 19.99], [-0.0, 3.72, 20.06], [-0.33, 4.27, 23.18], [1.86, 5.57, 22.68], [-0.0, 3.66, 7.17], [-1.83, 1.83, 6.99], [-1.83, 1.83, 9.6], [-3.66, 3.66, 9.68], [-0.0, 7.33, 12.24], [-1.83, 1.83, 12.24], [-1.83, 1.83, 14.83], [-0.0, 0.0, 14.83], [-0.0, 7.33, 17.42], [-1.83, 1.83, 17.42], [-1.73, 1.82, 20.07], [0.05, 7.35, 20.02], [0.52, 7.74, 23.19], [-1.64, 2.21, 22.76], [-3.37, 3.81, 43.41], [-0.33, 1.74, 43.41], [-1.04, 4.59, 43.18], [1.0, 8.3, 43.18], [-0.94, 9.19, 41.67], [-5.51, 4.61, 41.65], [-3.69, 3.69, 41.42], [-0.01, 1.87, 41.42], [-1.85, 2.78, 41.12], [-2.77, 5.53, 41.1], [0.92, 8.28, 39.4], [-0.96, 4.6, 39.4], [0.36, 1.99, 39.41], [-4.06, 3.56, 39.41], [-1.85, 2.78, 37.69], [-2.76, 5.52, 37.7], [-0.01, 1.86, 37.4], [-3.69, 3.69, 37.4], [-0.93, 9.19, 37.16], [-5.51, 4.61, 37.16], [0.96, 8.29, 35.6], [-1.0, 4.59, 35.6], [-0.32, 1.76, 35.38], [-3.39, 3.79, 35.38], [-0.64, 4.71, 33.22], [0.61, 8.17, 33.22], [-3.74, 3.67, 33.0], [0.04, 1.88, 33.0], [-1.85, 2.78, 31.44], [-2.77, 5.52, 31.43], [-0.94, 4.6, 31.2], [0.9, 8.27, 31.2], [-0.93, 9.19, 30.91], [-5.51, 4.61, 30.9], [-0.07, 1.81, 29.25], [-3.7, 3.63, 29.19], [1.14, 8.5, 29.16], [-1.34, 4.47, 29.17], [0.82, 3.46, 27.54], [0.2, 6.3, 27.54], [0.84, 8.28, 27.11], [-0.91, 4.57, 27.16], [-2.14, 2.89, 26.81], [-2.59, 5.74, 26.87], [0.16, 1.97, 25.41], [-3.73, 4.07, 25.25], [0.48, 7.76, 25.15], [-0.38, 4.42, 25.16], [2.13, 5.64, 43.41], [-2.16, 7.23, 43.41], [-2.87, 10.09, 43.18], [-4.49, 6.47, 43.18], [0.89, 3.69, 41.67], [-0.02, 6.44, 41.65], [1.8, 5.52, 41.42], [-1.84, 7.36, 41.42], [-3.68, 8.27, 41.12], [2.73, 7.36, 41.1], [-4.58, 6.45, 39.4], [-2.79, 10.1, 39.4], [-1.48, 7.49, 39.41], [1.44, 5.39, 39.41], [-3.68, 8.27, 37.69], [2.73, 7.35, 37.7], [-1.85, 7.36, 37.4], [1.81, 5.52, 37.4], [0.9, 3.69, 37.16], [-0.02, 6.44, 37.16], [-4.54, 6.46, 35.6], [-2.83, 10.08, 35.6], [-2.15, 7.26, 35.38], [2.11, 5.62, 35.38], [-2.48, 10.2, 33.22], [-4.89, 6.34, 33.22], [1.75, 5.5, 33.0], [-1.79, 7.37, 33.0], [-3.68, 8.27, 31.44], [2.73, 7.35, 31.43], [-2.77, 10.1, 31.2], [-4.59, 6.44, 31.2], [0.9, 3.69, 30.91], [-0.02, 6.44, 30.9], [-1.76, 7.28, 29.17], [1.85, 5.49, 29.25], [-4.17, 6.49, 29.2], [-3.09, 10.16, 29.19], [-1.1, 8.99, 27.29], [-5.25, 4.53, 27.24], [-4.54, 6.5, 27.23], [-2.8, 10.18, 27.18], [-3.86, 8.44, 27.19], [2.81, 7.67, 27.05], [-2.03, 7.6, 25.29], [1.78, 5.55, 25.57], [-4.67, 6.6, 25.22], [-2.87, 10.26, 25.12]], "relaxed_positions_A": [[-0.0, 7.32, 7.17], [-1.83, 5.49, 6.99], [-1.83, 5.49, 9.6], [-3.66, 7.32, 9.68], [-3.66, 3.66, 12.24], [-1.83, 5.49, 12.24], [-1.83, 5.49, 14.83], [0.0, 3.66, 14.83], [-3.66, 3.66, 17.42], [-1.83, 5.49, 17.42], [-1.79, 5.57, 20.04], [-3.63, 3.68, 19.88], [-3.65, 3.63, 22.19], [-2.21, 5.66, 22.83], [-3.67, 3.66, 7.17], [-1.83, 9.15, 6.99], [-1.83, 9.16, 9.6], [-3.66, 10.99, 9.68], [-3.66, 7.33, 12.24], [-1.83, 9.16, 12.24], [-1.83, 9.16, 14.83], [0.0, 7.33, 14.83], [-3.66, 7.33, 17.42], [-1.83, 9.16, 17.42], [-1.82, 9.1, 20.01], [-3.73, 7.3, 20.04], [-4.12, 7.1, 22.5], [-1.54, 8.97, 22.58], [-3.67, 7.32, 7.17], [-5.5, 5.49, 6.99], [-5.49, 5.49, 9.6], [-0.0, 3.66, 9.68], [0.0, 0.0, 12.24], [-5.49, 5.49, 12.24], [-5.49, 5.49, 14.83], [-3.66, 3.66, 14.83], [0.0, 0.0, 17.42], [-5.49, 5.49, 17.42], [-5.62, 5.45, 20.02], [-3.66, 10.92, 20.04], [-3.25, 10.51, 23.15], [-5.6, 5.19, 22.69], [3.66, 7.32, 7.17], [1.83, 5.49, 6.99], [1.83, 5.49, 9.6], [-0.0, 7.32, 9.68], [0.0, 3.66, 12.24], [1.83, 5.49, 12.24], [1.83, 5.49, 14.83], [-3.66, 7.33, 14.83], [0.0, 3.66, 17.42], [1.83, 5.49, 17.42], [1.8, 5.53, 19.97], [-0.0, 3.72, 20.09], [-0.33, 4.26, 23.18], [1.86, 5.57, 22.7], [-0.0, 3.66, 7.17], [-1.83, 1.83, 6.99], [-1.83, 1.83, 9.6], [-3.66, 3.66, 9.68], [0.0, 7.33, 12.24], [-1.83, 1.83, 12.24], [-1.83, 1.83, 14.83], [0.0, 0.0, 14.83], [0.0, 7.33, 17.42], [-1.83, 1.83, 17.42], [-1.73, 1.82, 20.06], [0.05, 7.35, 20.04], [0.5, 7.73, 23.19], [-1.65, 2.2, 22.82], [-3.38, 3.81, 43.43], [-0.34, 1.74, 43.43], [-1.05, 4.59, 43.19], [0.99, 8.3, 43.19], [-0.94, 9.19, 41.69], [-5.52, 4.61, 41.67], [-3.7, 3.69, 41.44], [-0.02, 1.87, 41.44], [-1.86, 2.78, 41.13], [-2.77, 5.53, 41.12], [0.91, 8.28, 39.41], [-0.97, 4.6, 39.41], [0.35, 2.0, 39.43], [-4.07, 3.56, 39.42], [-1.86, 2.78, 37.71], [-2.77, 5.52, 37.71], [-0.02, 1.87, 37.42], [-3.7, 3.69, 37.42], [-0.94, 9.19, 37.18], [-5.52, 4.61, 37.18], [0.95, 8.29, 35.62], [-1.0, 4.59, 35.62], [-0.32, 1.76, 35.4], [-3.4, 3.79, 35.39], [-0.65, 4.71, 33.24], [0.6, 8.17, 33.23], [-3.75, 3.67, 33.01], [0.03, 1.88, 33.02], [-1.86, 2.78, 31.46], [-2.77, 5.52, 31.45], [-0.95, 4.61, 31.21], [0.89, 8.27, 31.21], [-0.94, 9.19, 30.92], [-5.52, 4.61, 30.92], [-0.08, 1.81, 29.25], [-3.7, 3.63, 29.18], [1.12, 8.49, 29.18], [-1.34, 4.47, 29.19], [0.81, 3.47, 27.57], [0.19, 6.31, 27.56], [0.83, 8.28, 27.12], [-0.92, 4.58, 27.17], [-2.15, 2.9, 26.84], [-2.59, 5.74, 26.91], [0.16, 1.97, 25.41], [-3.73, 4.08, 25.26], [0.47, 7.74, 25.17], [-0.38, 4.41, 25.19], [2.12, 5.64, 43.43], [-2.17, 7.23, 43.43], [-2.88, 10.09, 43.19], [-4.5, 6.47, 43.19], [0.89, 3.69, 41.69], [-0.03, 6.44, 41.67], [1.79, 5.52, 41.44], [-1.85, 7.36, 41.44], [-3.69, 8.27, 41.13], [2.72, 7.36, 41.12], [-4.59, 6.45, 39.41], [-2.8, 10.1, 39.41], [-1.48, 7.49, 39.43], [1.43, 5.39, 39.42], [-3.69, 8.27, 37.71], [2.72, 7.35, 37.71], [-1.85, 7.36, 37.42], [1.8, 5.52, 37.42], [0.89, 3.69, 37.18], [-0.03, 6.44, 37.18], [-4.55, 6.46, 35.62], [-2.83, 10.08, 35.62], [-2.15, 7.26, 35.4], [2.1, 5.62, 35.39], [-2.48, 10.21, 33.24], [-4.9, 6.34, 33.23], [1.75, 5.5, 33.01], [-1.8, 7.37, 33.02], [-3.69, 8.27, 31.46], [2.72, 7.35, 31.45], [-2.78, 10.1, 31.21], [-4.6, 6.44, 31.21], [0.89, 3.69, 30.92], [-0.03, 6.44, 30.92], [-1.76, 7.29, 29.16], [1.84, 5.5, 29.25], [-4.17, 6.49, 29.22], [-3.1, 10.16, 29.21], [-1.1, 9.01, 27.31], [-5.27, 4.53, 27.27], [-4.55, 6.5, 27.26], [-2.81, 10.19, 27.19], [-3.87, 8.44, 27.23], [2.8, 7.67, 27.09], [-2.05, 7.61, 25.29], [1.78, 5.55, 25.58], [-4.68, 6.61, 25.27], [-2.9, 10.26, 25.14]], "largest_force_eV_per_A": 0.042}, "run_times": ["structure search with the learned potential PET-MAD and D3 (166 atoms): 482 s on 16 vCPUs (AMD EPYC).", "r²SCAN+rVV10 potentials and edges of a bulk crystal in our DFT code, 2 runs (2 to 24 atoms): 3 to 11 s each on 16 vCPUs (AMD EPYC).", "HSE06 band edges of a bulk crystal in our DFT code (2 atoms): 4 s on 16 vCPUs (AMD EPYC).", "HSE06 band edges of a bulk crystal in our DFT code (24 atoms): 8 s on 60 vCPUs (AMD EPYC).", "r²SCAN+rVV10 relaxation of a slab in our DFT code, 3 runs (70 to 166 atoms): 21 to 289 s each on 16 vCPUs (AMD EPYC, Intel Xeon).", "r²SCAN+rVV10 single point of a slab in our DFT code, 3 runs (70 to 166 atoms): 38 to 947 s each on 16 vCPUs (AMD EPYC, Intel Xeon)."]}